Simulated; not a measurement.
{"formula": "K8SrPo6", "space_group": "I-42m", "property": "plasma frequency and Fermi velocity", "method": {"name": "r²SCAN+rVV10", "program": "The DFT code and BoltzTraP2 26.3.1", "known_error": "In our tests on 28 metals, its plasma frequencies missed the measured ones by 13% in the median and were mostly too high, most of all in the magnets Fe and FeSn, at 1.7 and 2.6 times the measured."}, "notes": ["BoltzTraP2 interpolated the bands from 15378 irreducible k-points. The sums over the Fermi surface are at 300 K, without spin–orbit coupling. The plasma frequency is Drude's, unscreened. All electrons are taken to have one mean free path λ, which isn't calculated. Correlations that make electrons heavier are left out.", "The remaining notes are on the crystal's structure and ground state.", "Nearly all the compounds of Po from which the hull is built are copies of like elements' compounds, so a missing competing phase is likelier than usual."], "caution": "Some of these results are doubtful; see the notes after them.", "values": {"plasma_frequency_eV": 2.15, "rms_fermi_velocity_1e5_m_per_s": 4.15, "resistivity_times_mean_free_path_1e-16_ohm_m2": 120, "lowest_plasma_frequency_eV": 0.31, "highest_plasma_frequency_eV": 3.71, "resistivity_times_mean_free_path_along_best_axis_1e-16_ohm_m2": 50.7, "resistivity_times_mean_free_path_along_worst_axis_1e-16_ohm_m2": 377}, "structure": {"cell": {"a": 13.761, "c": 6.366}, "sites": [["K", "16j", 0.088, 0.277, 0.2611], ["Sr", "2a", 0, 0, 0], ["Po", "4c", 0, 0.5, 0], ["Po", "8i", 0.1523, 0.1523, 0.7644]], "relaxed_in": "r²SCAN+rVV10", "starting_structure": "a guess, made by putting other elements into another crystal's structure, with its cell estimated from like compounds, by learned potentials and a fit to DFT's volumes"}, "ground_state": {"method": "r²SCAN+rVV10", "program": "dft", "energy_above_hull_meV_per_atom": 14, "magnetic_order": "none"}, "notes_on_the_results": {"notes": ["The plasma frequency is 0.31 eV in the ab plane and 3.71 along c, with a root mean square of 2.15. On their own k-mesh, these sums have 0.41 states per eV and atom at the Fermi level.", "The resistivity times λ is 377 × 10⁻¹⁶ Ω m² in the ab plane and 50.7 along c, with a harmonic mean of 120.", "Its free electrons move almost only along one direction. Such a metal often opens a gap by a Peierls distortion, which needs a larger cell or less symmetry than the relaxation allows.", "The remaining notes are on the crystal's structure and ground state.", "Spin–orbit coupling takes the ground state's density of states at the Fermi level from 0.32 to 0.13 per eV per atom."]}, "run_times": {"this_property": ["r²SCAN+rVV10 single point with band energies, 24 runs (15 atoms, 81 k-points): from 35 s (bands at 26 k-points) to 41 min (bands at 1,923 k-points) on 16 vCPUs, summing to 6.1 h.", "BoltzTraP2, band interpolation and Boltzmann transport, 6 runs (15 atoms, 8 bands): from 4 s (26 irreducible k-points) to 30 s (1,851 irreducible k-points) on 4 vCPUs, summing to 57 s.", "BoltzTraP2, band interpolation and Boltzmann transport, 2 runs (15 atoms, 8 bands): 3.5 min (5,280 irreducible k-points) and 21 min (15,378 irreducible k-points) on 32 vCPUs.", "Together these used 110 vCPU-hours."]}}